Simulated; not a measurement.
{"property": "how strain changes a point defect's energies", "host": "zinc-blende GaP", "formula": "GaP", "defect": "Cd on a site of Ga", "symbol": "Cd_Ga", "method": "Plane-wave PAW DFT, in a supercell of 256 sites with one k-point away from Γ, Gaussian smearing of 0.01 eV and no symmetry, at 0 K and without vibrations, dispersion or spin–orbit coupling. Each charge starts from its own lowest site, structure and spin, which a search of many sites, rebonded shapes and random moves had found in r²SCAN and HSE06, without strain and with an older build. HSE06 relaxed the atoms to 0.005 eV/Å without strain, and to 0.01 at each strain of the series. DD-r²SCAN and r²SCAN each moved the atoms again, without strain. Each method has its own lattice and elastic constants, and its cutoff's middle is 390 eV in HSE06, 450 eV in DD-r²SCAN and 450 eV in r²SCAN. DD-r²SCAN is a dielectric-dependent global hybrid on r²SCAN, whose 10.7% of exact exchange is the inverse of r²SCAN's optical permittivity. G₀W₀ gives only the slope of the host's gap, on r²SCAN's orbitals and lattice and among 6×6×6 k-points. Each relaxed cell was searched for lower electronic states. A strained one starts from the unstrained structure and magnetic order, so another form may come lower under strain. Dipoles come from the stress less the perfect supercell's, averaged over the defect's own symmetry. Charged formation energies have Kumagai and Oba's correction, with r²SCAN's static permittivity and its slope in the strain. Their dipoles take the band edge's own slope, in place of the program's estimated offset.", "known_error": "Against measurements, and as a share of their mean size, HSE06 missed the volumes of 12 dopants in Si, Ge, GaAs and diamond by 20% on average, the pressure shifts of 16 levels in Si, Ge, GaAs and InP by 19%, and the traceless dipoles of 6 defects in Si and diamond by 26%, with every clear sign right. Most of those levels' shifts are largely the band's own. No other host was checked, and so no oxide or nitride.", "definitions": "Strain and stress are positive in tension. The conventional cell's a lies along x and its b in the plane of x and y, and tensors are listed as xx, yy, zz, yz, xz and xy. The elastic dipole is minus the formation energy's slope in the strain, with the atoms' chemical potentials fixed. The relaxation volume is that energy's slope in the pressure, where 1 Å³ is 6.24 meV/GPa. It's the crystal's change of volume at a fixed number of sites. An atom's listed neighbours are only its nearest, and may leave out bonds that are over about a tenth longer. A charged defect's values depend on where its electrons go, and have the Fermi level tied to the valence band's top unless they name the conduction band. Where a strain splits either edge, dipoles and slopes take its mean, while the series takes the highest valence state and the lowest conduction one. Under biaxial strain the crystal is a film on the named plane with a free face, and under uniaxial stress a bar along the named direction with free sides, both by linear elasticity.", "notes": [], "host_crystal": {"space_group": "F-43m", "a_b_c_Å": {"HSE06": [5.465, 5.465, 5.465], "DD-r²SCAN": [5.444, 5.444, 5.444], "r²SCAN": [5.452, 5.452, 5.452]}, "volume_per_atom_Å3": {"HSE06": 20.4, "DD-r²SCAN": 20.17, "r²SCAN": 20.26}, "bulk_modulus_GPa": {"HSE06": 88, "DD-r²SCAN": 91, "r²SCAN": 88}, "elastic_constants_in_HSE06_GPa": {"C11": 142, "C12": 61, "C44": 72}, "band_gap_eV": {"HSE06": 2.27, "DD-r²SCAN": 2.35, "r²SCAN": 1.85}, "gap_under_pressure_meV_per_GPa": {"HSE06": -20.1, "DD-r²SCAN": -17.8, "r²SCAN": -19.1, "G₀W₀": -13.3}, "dipole_to_add_per_unit_charge_for_the_conduction_band_in_HSE06_eV": [-1.8, -1.8, -1.8, 0.0, 0.0, 0.0]}, "states": [{"charge": -1, "net_spin_μB": 0, "structure_in_HSE06": {"point_group_within_0.04_Å": "-43m", "in_words": "One Cd has 4 P at 2.50 Å, and lies on a site of Ga, which in the perfect crystal has 4 neighbours at a mean 2.37 Å.", "nearest_atoms_Å": ["Cd 0.00 0.00 0.00", "P -1.44 -1.44 -1.44", "P 1.44 1.44 -1.44", "P 1.44 -1.44 1.44", "P -1.44 1.44 1.44"]}, "Bader_charges_and_volumes_in_HSE06": "Cd +0.59 e and 20.3 Å³; the perfect host's Ga +0.97 e and 14.6 Å³; the perfect host's P -0.97 e and 26.2 Å³", "elastic_dipole_eV": {"HSE06": [4.8, 4.8, 4.8, 0.0, 0.0, 0.0], "DD-r²SCAN": [5.0, 5.0, 5.0, 0.0, 0.0, 0.0], "r²SCAN": [4.8, 4.8, 4.8, 0.0, 0.0, 0.0]}, "relaxation_volume_Å3": {"HSE06": 8.8, "DD-r²SCAN": 8.8, "r²SCAN": 8.7}, "relaxation_volume_with_the_Fermi_level_at_the_conduction_band_Å3": {"HSE06": 12.0, "DD-r²SCAN": 11.7, "r²SCAN": 11.8}, "slopes_of_the_formation_energy": {"meV_per_%_of_biaxial_strain": {"(0 0 1)": {"HSE06": -55, "DD-r²SCAN": -57, "r²SCAN": -55}}, "meV_per_%_of_strain_under_uniaxial_stress": {"[1 1 0]": {"HSE06": -27, "DD-r²SCAN": -28, "r²SCAN": -27}}}}], "agreement_of_the_methods": "Each of the defect's volumes and slopes has 3 methods. Of the 4 that aren't close to zero, they agree on every sign, and their range is a median 3% of the largest size.", "series_in_HSE06": {"hydrostatic_pressure": {"volume_change_%": [-1.5, 0.0, 1.5], "pressure_GPa": [1.36, 0.0, -1.27], "band_gap_eV": [2.246, 2.271, 2.295], "charge_-1": {"change_in_formation_energy_meV": [74, 0, -72], "mean_distance_from_Cd_to_its_4_nearest_P_Å": [2.488, 2.5, 2.512]}}, "biaxial_strain_on_(0 0 1)": {"strain_%": [-2.0, -1.0, 0.0, 1.0, 2.0], "stress_GPa": [-3.21, -1.55, 0.0, 1.46, 2.82], "volume_change_per_unit_strain": 1.14, "band_gap_eV": [2.046, 2.16, 2.271, 2.114, 1.959], "rise_of_the_valence_top_beyond_its_mean_slope_meV": [81, 38, 0, 71, 139], "what_spin–orbit_coupling_would_add_to_that_rise_meV": [0, 0, 0, -18, -24], "charge_-1": {"change_in_formation_energy_meV": [24, 16, 0, -127, -253], "mean_distance_from_Cd_to_its_4_nearest_P_Å": [2.482, 2.491, 2.5, 2.51, 2.519]}}, "uniaxial_stress_along_[1 1 0]": {"strain_%": [-1.0, 0.0, 1.0], "stress_GPa": [-1.5, 0.0, 1.44], "volume_change_per_unit_strain": 0.56, "band_gap_eV": [2.175, 2.271, 2.183], "rise_of_the_valence_top_beyond_its_mean_slope_meV": [60, 0, 34], "what_spin–orbit_coupling_would_add_to_that_rise_meV": [-17, 0, -6], "charge_-1": {"change_in_formation_energy_meV": [-34, 0, -62], "mean_distance_from_Cd_to_its_4_nearest_P_Å": [2.495, 2.5, 2.505]}}}, "run_times": ["HSE06 relaxation and search for lower states of the perfect supercell, in the DFT code (256 atoms): 56 s on one H200.", "HSE06 relaxation and search for lower states, in the DFT code (256 atoms): 60 s on one H100.", "HSE06 relaxations and searches for lower states under strain of the perfect supercell, in the DFT code, 2 runs (256 atoms): 99 to 100 s each on one H200.", "HSE06 relaxations and searches for lower states under strain of the perfect supercell, in the DFT code (256 atoms): 179 s on one H100.", "HSE06 relaxations and searches for lower states under strain, in the DFT code (256 atoms): 412 s on one H100.", "DD-r²SCAN relaxation and search for lower states of the perfect supercell, in the DFT code (256 atoms): 72 s on one H100.", "DD-r²SCAN relaxation and search for lower states, in the DFT code (256 atoms): 81 s on one H100.", "r²SCAN relaxation and search for lower states of the perfect supercell, in the DFT code (256 atoms): 176 s on 32 vCPUs (AMD EPYC).", "r²SCAN relaxation and search for lower states, in the DFT code (256 atoms): 226 s on 32 vCPUs (AMD EPYC 9755)."]}